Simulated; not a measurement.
{"formula": "CePa4O10", "space_group": "I4/mmm", "property": "orbital make-up of the electronic states", "method": {"name": "r²SCAN, with Löwdin's projections of the states", "program": "our DFT code", "known_error": "In our tests on 61 crystals, our DFT code and VASP agreed within 0.05 eV on a centre and 1 point on a share nine times in ten, but another choice of orbitals often changes a share by 10 to 60% of itself, and typically moves a centre by 0.1 eV, or by 0.3 for an early metal's d and 0.7 for a metal's p."}, "notes": ["Our DFT code projects the states on free atoms' orbitals, made orthogonal by Löwdin's method, and our own script averages over energy, so counts and shares are approximate.", "A shell's centre is the mean energy of the middle 80% of its filled states, over all its element's atoms, and its marks are the means around their 10% and 90% points. Its count includes its share of the bonds, so a formally empty shell has one too.", "What a shell has below the lowest energy that is counted, as in the 2s bands of N, O and F, is left out, so its count can be short.", "Energies are from the Fermi level, and states are counted down to −12 eV. A shell may have gaps between its marks, so its centre is a mean and needn't be a level. Weight in a distant band can pull a mark far out, and the centre too.", "In reality the 5f states of Pa are much changed by spin–orbit coupling and by correlation, which are left out, so their figures are only a rough guide.", "Densities of states are of both spins, and are converged to about 5%, except beside narrow peaks and in dips. Those at the Fermi level are averaged over about 0.1 eV, so beside a steep edge they take in its tail.", "The rest of the states lies in shells that aren't named, such as most elements' outer s, or in no orbital, as between the atoms. Most metals' empty p shells aren't projected on, so their neighbours' counts and shares take in part of that weight.", "The d shells of Ce and Pa are wide enough to take in part of the neighbours' states, so their weight in the filled states and at the Fermi level can be too high.", "These states are calculated without spin–orbit coupling, which would split Ce 4f.", "The remaining notes are on the crystal's structure and ground state.", "Few compounds of Pa have been made, so a missing competing phase is likelier than usual.", "r²SCAN leaves the 4f electron of trivalent Ce at the Fermi level, which can make an insulator a metal. A partly filled 4f shell has several states in r²SCAN, and a calculation can end in one that is up to 0.1 eV per atom above the lowest.", "r²SCAN can give a metal moments that are too large, or that the real one lacks, and can choose the wrong order."], "caution": "The crystal's structure or ground state is in some doubt; see the notes after the results.", "values": {"filled_shells": {"Ce 5d": {"electrons_per_atom": 1.2, "centre_eV": -6.12, "lower_mark_eV": -7.4, "upper_mark_eV": -3.8}, "Ce 4f": {"electrons_per_atom": 1.2, "centre_eV": -1.11, "lower_mark_eV": -5.1, "upper_mark_eV": -0.2}, "Pa 6d": {"electrons_per_atom": 1.4, "centre_eV": -6.91, "lower_mark_eV": -8.0, "upper_mark_eV": -4.4}, "Pa 5f": {"electrons_per_atom": 1.7, "centre_eV": -3.4, "lower_mark_eV": -6.6, "upper_mark_eV": -0.1}, "O 2p": {"electrons_per_atom": 4.6, "centre_eV": -5.9, "lower_mark_eV": -7.6, "upper_mark_eV": -4.5}}, "states_at_the_fermi_level_per_eV_per_atom": 0.63, "mean_states_per_eV_per_atom_in_ranges_from_the_fermi_level": {"−1.5 to 0 eV": 0.18, "−0.3 to 0 eV": 0.71, "0 to 0.3 eV": 0.8, "0 to 1.5 eV": 2.23}, "shares_at_the_fermi_level_percent": {"Pa 5f": 83, "Pa 6d": 7, "Ce 4f": 5, "O 2p": 3, "Ce 5d": 2, "the rest": 1}, "states_at_the_fermi_level_per_eV_per_atom_of_its_element": {"Ce 5d": 0.15, "Ce 4f": 0.43, "Pa 6d": 0.17, "Pa 5f": 1.95, "O 2p": 0.03}}, "structure": {"cell": {"a": 3.853, "c": 27.444}, "sites": [["Ce", "2a", 0, 0, 0], ["Pa", "4e", 0, 0, 0.2004], ["Pa", "4e", 0, 0, 0.4004], ["O", "4d", 0, 0.5, 0.25], ["O", "8g", 0, 0.5, 0.0548], ["O", "8g", 0, 0.5, 0.1511]], "relaxed_in": "r²SCAN", "starting_structure": "a guess, made by putting other elements into another crystal's structure, and relaxing or resizing it with learned potentials"}, "ground_state": {"method": "r²SCAN", "program": "our DFT code", "energy_above_hull_meV_per_atom": 18, "magnetic_order": "antiferromagnetic", "kind_of_order_is_decided_in_this_method": false}, "notes_on_the_results": {"notes": ["Within 1.5 eV of the Fermi level the density of states, per eV and atom and averaged over about 0.1 eV, is highest (2.95) at +1.00 eV. Unaveraged, it is under 0.002, as in a gap or a very light band, from about −3.98 to −0.38 eV.", "The remaining notes are on the crystal's structure and ground state.", "The magnetic order is undecided, since the lowest states are too close to rank with confidence.", "In its magnetic order, a distortion shifts atoms by up to 0.01 Å, which is averaged out in the structure that is given.", "r²SCAN puts the filled 5f levels of protactinium too high and the empty ones too low, which can close a gap. Such salts are usually insulators, so the real crystal may well have a gap.", "Spin–orbit coupling takes the ground state's density of states at the Fermi level from 0.63 to 0.82 per eV per atom. So large a change may come from a sharp peak, and is then unreliable."]}, "run_times": {"this_property": ["Our DFT code, r²SCAN single point with density of states, with its SCF unconverged (30 atoms, 405 k-points, 2,601-point k-mesh for the density of states, spin-polarised): 4.4 min on 16 vCPUs (AMD EPYC).", "Our DFT code, r²SCAN single point with density of states (30 atoms, 405 k-points, 2,601-point k-mesh for the density of states, spin-polarised): 48 min on 32 vCPUs (Intel Xeon).", "Together these used 27 vCPU-hours."]}}